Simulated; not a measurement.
{"formula": "YHf3Pd12", "space_group": "P4/mmm", "property": "Bader charges", "method": {"name": "r²SCAN, with Bader's analysis of the density", "program": "our DFT code", "known_error": "In our tests on over 100 crystals, our DFT code's and VASP's mean charges of an element differed by 0.01 e in the median, and by about 0.3 e at most, in perchlorates, where our DFT code's match a calculation with all the electrons."}, "notes": ["Sites are numbered by element in the order of the structure's list, and are given only where an element's atoms differ by 0.05 e or more.", "A Bader charge is not an oxidation state: in a salt it's usually smaller, and in an alloy it also counts how the atoms share the space.", "Our own script averages the atoms' charges, and gives any maximum of the density on a bond between two like atoms of a non-metal or metalloid to those atoms.", "Electrons between the atoms, as in an electride, count as an atom's unless the density has a maximum there.", "The values leave out spin–orbit coupling."], "structure": {"cell": {"a": 4.005, "c": 16.049}, "sites": [["Y", "1a", 0, 0, 0], ["Hf", "1b", 0, 0, 0.5], ["Hf", "2g", 0, 0, 0.2511], ["Pd", "1c", 0.5, 0.5, 0], ["Pd", "1d", 0.5, 0.5, 0.5], ["Pd", "2h", 0.5, 0.5, 0.2551], ["Pd", "4i", 0, 0.5, 0.1327], ["Pd", "4i", 0, 0.5, 0.3774]], "relaxed_in": "r²SCAN", "starting_structure": "a guess, made by putting other elements into another crystal's structure, and relaxing or resizing it with learned potentials"}, "values": {"mean_charges_e": {"Y": 1.72, "Hf": 1.84, "Pd": -0.6}, "charges_of_unlike_sites_e": {"Pd1": -0.65, "Pd2": -0.59, "Pd3": -0.58, "Pd4": -0.61, "Pd5": -0.6}, "mean_basin_volumes_Å3": {"Y": 13.1, "Hf": 12.5, "Pd": 17.2}}, "ground_state": {"method": "r²SCAN", "program": "our DFT code", "energy_above_hull_meV_per_atom": 0, "magnetic_order": "none"}, "run_times": {"this_property": ["Our DFT code, r²SCAN single point with Bader charges (16 atoms, 864 k-points): 47 s on 16 vCPUs (Intel Xeon)."]}}